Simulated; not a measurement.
{"title": "H dissolved in Fe, between its sites and at its vacancies", "series": ["H in elemental metals, at vacancies", "H in elemental metals, between the sites", "Light impurities in Fe, at vacancies", "Light impurities in Fe, between the sites"], "method": "Plane-wave PAW DFT in VASP 6.6.1, in a neutral periodic cell of the ideal crystal, of fixed size, with no spin–orbit coupling. The crystal is treated as wholly ferromagnetic, even above its Curie point, and RPBE leads since r²SCAN overstates such metals' magnetism. No other magnetic order was tried. The learned potentials PET-OMat-S 1.0 and PET-MAD-S 1.6 proposed structures and shaped the optimiser's steps, and give none of the values. PET-MAD-S 1.6 found no usable interstitial path here. RPBE relaxed them with quicker settings: a coarse 2×2×2 k-mesh, a smearing of 0.2 eV, a cutoff of 400 eV, and softer PAW datasets, some with fewer semicore shells. Those also gave the guest's force constants, by central differences with the host held still. Its final energies are single points at 500 eV, with the recommended or harder datasets, on a 5×5×5 mesh in the coarse mesh's density (Harris's energy), extrapolated from a smearing of 0.1 eV to none. For those each structure was given any symmetry that it had within 0.1 Å, and stretched to those datasets' lattice, which was relaxed at 800 eV. r²SCAN and PBEsol gave single points at those structures on the coarse mesh, stretched to each one's own lattice, and take RPBE's correction for the mesh and its force constants. Each relaxed its own gases and elements.", "search": "Each potential relaxed the guest from starts all over the crystal and within 2.8 Å of each vacancy, and shook the lowest forms. RPBE screened the unlike low ones by single points, and relaxed the likeliest. A lower form can be missed, and the guest meets no other defect or guest. Twenty random cases were searched again, harder and from another seed but with the same potentials. They gave no lower interstitial, and one trap that was 0.04 eV lower. ", "definitions": "A solution energy is that of putting one guest atom in the crystal, in the lowest form found, and is positive where that costs energy. It's static unless it has the zero-point energies, of the guest and the gas alone. At a vacancy the guest may take the empty site or lie beside it, and the removed atom joins the host. A binding energy is that gained when an interstitial guest meets a vacancy that is already there. A solubility is the guests per host atom in equilibrium with 1 bar of each named gas, for an ideal gas and guests that don't meet. Above about −2 it only says how far the guest's activity must fall for the solution to be dilute, and any compound that the guest forms with the host would cap it. Values at a temperature count the guest's own harmonic vibrations and its equivalent places, but not the host's vibrations, expansion, melting or changes of phase, which can be worth a decade or two. A relaxation volume is the defect's swelling of the crystal at a fixed shape: the rise in the cell's pressure times its volume, over the bulk modulus for an even scaling of the perfect crystal. A free crystal's can differ much where the crystal is anisotropic or its atoms shift under pressure, and a small one even in sign. The strain energy is roughly what the even swelling would release, and hasn't been taken off.", "known_errors": "The main method was set against measurements of hydrogen in metals: 12 heats of solution were off by 24% on average (0.11 eV, at worst 0.29, and 4 too high), and their changes between hosts by 29%, with the right sign in 52 of the 53 large ones; 4 solubilities were off by 0.6 decades on average (at worst 0.8, and 1 too high); 6 vacancies' binding or dissociation energies were off by 10% on average (0.07 eV, at worst 0.13, and 4 too high), and their changes between hosts by 17%, with the right sign in 13 of the 13 large ones. That met our marks for the heats of solution, solubilities and vacancies' binding or dissociation energies. Any other quantity here is unchecked. In tests, a still finer mesh moved solution and binding energies by up to 0.07 eV (6%) in eight cases, harder datasets at 600 eV by up to 0.04 eV (1%) in six, and a self-consistent density moved five solution energies by up to 0.03 eV (1%). Seventeen metals' vacancies were within 3% of a second program's. The fine mesh's own correction can be 0.6 eV (20 to 60%), so the other methods, which borrow it, aren't wholly independent. The cell's size wasn't tested. Relaxation volumes come from the coarse mesh, and were up to 12% off for five interstitials, and probably about 20% for copper's vacancy, though one doubtful test gave 50%.", "host": {"name": "Fe", "structure": "body-centred cubic", "space_group": "Im-3m (229)", "RPBE lattice constants, Å": [2.862, 2.862, 2.862], "RPBE bulk modulus, under a uniform stretch with no relaxation, GPa": 164, "supercell": "108 sites, about 12 Å or more from their images", "moment, μB per atom": {"RPBE": 2.27, "r²SCAN": 2.71, "PBEsol": 2.08}}, "forms": {"as an interstitial": {"solution energy, eV": {"from H₂ gas": {"static": {"RPBE": 0.29, "r²SCAN": 0.06, "PBEsol": 0.15}, "with zero-point energies": {"RPBE": 0.38, "r²SCAN": 0.15, "PBEsol": 0.25}}}, "agreement": "RPBE, r²SCAN and PBEsol put the static solution energy from H₂ gas from 0.06 to 0.29 eV, a spread of 79% of RPBE's value.", "log₁₀ of the solubility in this form": {"under H₂": {"100 °C": {"RPBE": -7.2, "r²SCAN": -4.1, "PBEsol": -5.4}, "400 °C": {"RPBE": -5.2, "r²SCAN": -3.5, "PBEsol": -4.2}, "800 °C": {"RPBE": -4.3, "r²SCAN": -3.3, "PBEsol": -3.7}}}, "RPBE's lowest form": {"form": "The guest lies 1.6 Å from the nearest site, which is one of Fe.", "guest's nearest atoms' distances, Å": {"Fe": [1.67, 1.67, 1.67, 1.67]}, "guest's Bader charge, e": -0.38, "guest's Bader volume, Å³": 3.1, "guest's moment, μB": -0.02, "change in the cell's moment, μB": 0.3, "quanta of the guest's vibrations, meV": [115, 172, 172], "relaxation volume, Å³": 4.1, "strain energy of the fixed cell, eV": 0.01, "atoms around the guest (x y z from it, Å)": "Fe 0.00 -1.50 -0.75; Fe -1.50 0.00 0.75; Fe 0.00 1.50 -0.75; Fe 1.50 0.00 0.75; Fe 0.00 1.44 2.16; Fe 0.00 -1.44 2.16; Fe 1.44 0.00 -2.16; Fe -1.44 0.00 -2.16; Fe -2.87 1.44 -0.72; Fe 1.44 -2.87 0.72; Fe -2.87 -1.44 -0.72; Fe -1.44 -2.87 0.72; Fe 2.87 1.44 -0.72; Fe 1.44 2.87 0.72; Fe 2.87 -1.44 -0.72; Fe -1.44 2.87 0.72"}}, "at a vacancy": {"lone vacancy's formation energy, eV": {"RPBE": 2.0, "r²SCAN": 2.07, "PBEsol": 2.44}, "solution energy, with the making of the vacancy, eV": {"from H₂ gas": {"static": {"RPBE": 1.78, "r²SCAN": 1.68, "PBEsol": 1.86}, "with zero-point energies": {"RPBE": 1.78, "r²SCAN": 1.68, "PBEsol": 1.87}}}, "binding energy, eV": {"static": {"RPBE": 0.5, "r²SCAN": 0.45, "PBEsol": 0.72}, "with zero-point energies": {"RPBE": 0.6, "r²SCAN": 0.54, "PBEsol": 0.82}}, "agreement": "RPBE, r²SCAN and PBEsol put the static binding energy from 0.45 to 0.72 eV, a spread of 54% of RPBE's value.", "log₁₀ of the vacancies per host atom that would trap half of the guests": {"100 °C": {"RPBE": -8.2, "r²SCAN": -7.4, "PBEsol": -11.2}, "400 °C": {"RPBE": -4.8, "r²SCAN": -4.4, "PBEsol": -6.4}, "800 °C": {"RPBE": -3.3, "r²SCAN": -3.0, "PBEsol": -4.3}}, "log₁₀ of the solubility in this form, with vacancies in equilibrium": {"under H₂": {"100 °C": {"RPBE": -26.0, "r²SCAN": -24.5, "PBEsol": -27.1}, "400 °C": {"RPBE": -15.4, "r²SCAN": -14.6, "PBEsol": -16.1}, "800 °C": {"RPBE": -10.5, "r²SCAN": -10.0, "PBEsol": -10.9}}}, "in RPBE": {"form": "The guest lies 1.21 Å from the nearest site, which is one of Fe. Site with no atom of its own within 0.7 Å: Fe (1.2 Å from the guest).", "guest's nearest atoms' distances, Å": {"Fe": [1.69, 1.98, 1.98, 1.98, 1.98]}, "guest's Bader charge, e": -0.32, "guest's Bader volume, Å³": 4.4, "guest's moment, μB": -0.03, "change in the cell's moment, μB": -0.2, "quanta of the guest's vibrations, meV": [58, 58, 155], "relaxation volume, Å³": -0.5, "strain energy of the fixed cell, eV": 0.0, "atoms around the guest (x y z from it, Å)": "Fe 1.69 0.00 0.00; Fe 0.17 -1.40 1.40; Fe 0.17 1.40 -1.40; Fe 0.17 -1.40 -1.40; Fe 0.17 1.40 1.40; Fe -1.21 -2.90 0.00; Fe -1.21 0.00 2.90; Fe -1.21 0.00 -2.90; Fe -1.21 2.90 0.00; Fe -2.60 -1.38 -1.38; Fe -2.60 1.38 1.38; Fe -2.60 -1.38 1.38; Fe -2.60 1.38 -1.38; Fe 1.64 0.00 2.86; Fe 1.64 -2.86 0.00; Fe 1.64 2.86 0.00; Fe 1.64 0.00 -2.86"}}}, "run_times": ["a perfect crystal, relaxed in r²SCAN in VASP, 2 runs (1 atoms): 82 to 92 s each on 32 vCPUs (AMD EPYC, Intel Xeon).", "a perfect crystal, relaxed in PBEsol in VASP, 2 runs (1 atoms): 87 to 93 s each on 32 vCPUs (AMD EPYC).", "a perfect crystal, relaxed in RPBE in VASP, 3 runs (1 atoms): 46 to 100 s each on 32 vCPUs (AMD EPYC, Intel Xeon).", "a reference gas, relaxed in r²SCAN in VASP, with its vibrations (2 atoms): 197 s on 16 vCPUs (AMD EPYC).", "a reference gas, relaxed in PBEsol in VASP, with its vibrations (2 atoms): 195 s on 16 vCPUs (AMD EPYC).", "a reference gas, relaxed in RPBE in VASP, with its vibrations (2 atoms): 90 s on 16 vCPUs (AMD EPYC).", "single points in RPBE in VASP, with Bader charges by critic2, and RPBE's levels on the fine mesh, 5 runs (107 to 109 atoms): 3,296 to 5,937 s each on 32 vCPUs (AMD EPYC, Intel Xeon).", "a r²SCAN single point in VASP, on the coarse mesh, 5 runs (107 to 109 atoms): 3,121 to 4,819 s each on 16 vCPUs (AMD EPYC, Intel Xeon).", "a PBEsol single point in VASP, on the coarse mesh, 5 runs (107 to 109 atoms): 1,959 to 3,240 s each on 16 vCPUs (AMD EPYC, Intel Xeon).", "a search for forms and paths with the learned potential PET-OMat-S 1.0, which only proposes structures (109 atoms): 915 s on 8 vCPUs (Intel Xeon).", "a search for forms and paths with the learned potential PET-MAD-S 1.6, which only proposes structures (109 atoms): 151 s on 8 vCPUs (Intel Xeon).", "the choice of the next runs, with any further paths from the learned potential PET-OMat-S 1.0, 4 runs: 1 to 2 s each on 4 vCPUs (AMD EPYC).", "a RPBE single point in VASP, to screen a proposed structure, 8 runs (107 to 109 atoms): 1,329 to 1,986 s each on 16 vCPUs (AMD EPYC, Intel Xeon).", "a RPBE relaxation in VASP, with the guest's force constants, 2 runs (108 to 109 atoms): 2,777 to 3,751 s each on 32 vCPUs (Intel Xeon).", "a RPBE search for a saddle in VASP, with the guest's force constants and a descent to its ends, 2 runs (109 atoms): 3,598 to 9,155 s each on 32 vCPUs (AMD EPYC).", "a search for single sites' forms with the learned potential PET-MAD-S 1.6, which only proposes structures (107 atoms): 349 s on 4 vCPUs (AMD EPYC).", "a search for single sites' forms with the learned potential PET-OMat-S 1.0, which only proposes structures (107 atoms): 123 s on 4 vCPUs (AMD EPYC).", "a RPBE relaxation in VASP (107 atoms): 1,903 s on 32 vCPUs (AMD EPYC).", "a search for the guest's forms at a vacancy with the learned potential PET-OMat-S 1.0, which only proposes structures (108 atoms): 95 s on 8 vCPUs (AMD EPYC).", "a search for the guest's forms at a vacancy with the learned potential PET-MAD-S 1.6, which only proposes structures (108 atoms): 311 s on 8 vCPUs (AMD EPYC)."]}